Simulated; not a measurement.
{"series": "Adsorption of EtOH on monoclinic HfO₂(-111)", "what_changes": "how the surface is ended", "about": "These values are gathered from the members' own records, and the series may have further members that aren't given here. A pair of members is compared in the methods that have both. The methods disagree on it if two put it in opposite orders, each by more than any stated margin, and it's otherwise too close to tell if one is within that margin. Signs are counted likewise. A percentage is null where the mean size is within the margin. Agreement between methods doesn't show that they're right.", "quantities": [{"quantity": "adsorption energy, in eV", "methods_and_checks": ["Plane-wave PAW DFT, with one adsorbate in a periodic slab's cell. A learned potential proposed the poses, r²SCAN+rVV10 relaxed the best, and the other functionals took its lowest structure, which they relaxed again on metals and left as it was elsewhere, so another form may be lower in them. Each value is for the lowest structure found in which the adsorbate stays whole, counted from the clean slab and the free adsorbate, and is negative for binding. A member that reacted in every start, or in effect in its lowest structure, is missing. Reactions weren't searched for and no barrier was calculated, so a member with no remark on a lower product may be only metastable too. Members can also differ in their cell, as each one's coverage shows, and unlike surfaces in their slab's thickness and in how fully they're ended."], "members": [{"member": "bare monoclinic HfO₂(-111)", "note": "0.8 per nm²; O bonded to the surface's Hf at 2.21 Å, hydrogen-bonded", "r²SCAN+rVV10": -1.62, "rev-vdW-DF2": -1.42, "RPBE-D3": -1.26, "HSE06-D3": -1.58, "ωB97M-V": -1.61}, {"member": "chlorinated monoclinic HfO₂(-111), with 2.3 terminal Cl and 6.9 bridging Cl per nm²", "note": "0.8 per nm²; O bonded to the surface's Hf at 2.41 Å, hydrogen-bonded; its class is unchecked against measurements", "r²SCAN+rVV10": -0.61, "rev-vdW-DF2": -0.51, "RPBE-D3": -0.35, "HSE06-D3": -0.58, "ωB97M-V": -0.64}, {"member": "fluorinated monoclinic HfO₂(-111), with 18.3 F per nm²", "note": "0.8 per nm²; O bonded to the surface's Hf at 2.23 Å, hydrogen-bonded, with 1 Hf–F bond of the slab opened; counted from a metastable form of the clean slab; its class is unchecked against measurements", "r²SCAN+rVV10": -1.45, "rev-vdW-DF2": -1.22, "RPBE-D3": -0.97, "HSE06-D3": -1.43, "ωB97M-V": -1.45}, {"member": "hydroxylated monoclinic HfO₂(-111), with 2.3 terminal OH and 2.3 bridging OH per nm²", "note": "0.8 per nm²; O bonded to the surface's Hf at 2.28 Å, hydrogen-bonded; its class is unchecked against measurements", "r²SCAN+rVV10": -1.49, "rev-vdW-DF2": -1.31, "RPBE-D3": -1.2, "HSE06-D3": -1.44, "ωB97M-V": -1.51}, {"member": "hydroxylated monoclinic HfO₂(-111), with 2.3 terminal OH, 2.3 bridging OH and 2.3 H₂O per nm²", "note": "0.8 per nm²; O bonded to the surface's Hf at 2.30 Å; its class is unchecked against measurements", "r²SCAN+rVV10": -1.26, "rev-vdW-DF2": -1.08, "RPBE-D3": -0.96, "HSE06-D3": -1.19, "ωB97M-V": -1.25}], "agreement": {"margin": 0.05, "all methods": {"on_each_member's_sign": {"agree": 5, "disagree": 0}, "on_each_pair's_order": {"agree": 8, "disagree": 0, "too_close_to_tell": 2}}, "rev-vdW-DF2 against r²SCAN+rVV10": {"on_each_member's_sign": {"agree": 5, "disagree": 0}, "on_each_pair's_order": {"agree": 9, "disagree": 0, "too_close_to_tell": 1}, "mean_difference": 0.178, "mean_absolute_difference_as_percent_of_the_mean_size": 13.8, "mean_absolute_difference_in_changes_between_members_as_percent_of_their_mean_size": 12.4}, "RPBE-D3 against r²SCAN+rVV10": {"on_each_member's_sign": {"agree": 5, "disagree": 0}, "on_each_pair's_order": {"agree": 8, "disagree": 0, "too_close_to_tell": 2}, "mean_difference": 0.338, "mean_absolute_difference_as_percent_of_the_mean_size": 26.3, "mean_absolute_difference_in_changes_between_members_as_percent_of_their_mean_size": 22.7}, "HSE06-D3 against r²SCAN+rVV10": {"on_each_member's_sign": {"agree": 5, "disagree": 0}, "on_each_pair's_order": {"agree": 9, "disagree": 0, "too_close_to_tell": 1}, "mean_difference": 0.042, "mean_absolute_difference_as_percent_of_the_mean_size": 3.3, "mean_absolute_difference_in_changes_between_members_as_percent_of_their_mean_size": 5.3}, "ωB97M-V against r²SCAN+rVV10": {"on_each_member's_sign": {"agree": 5, "disagree": 0}, "on_each_pair's_order": {"agree": 9, "disagree": 0, "too_close_to_tell": 1}, "mean_difference": -0.006, "mean_absolute_difference_as_percent_of_the_mean_size": 1.1, "mean_absolute_difference_in_changes_between_members_as_percent_of_their_mean_size": 4.9}}}]}